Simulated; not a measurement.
{"reaction": "Ti(N(CH3)2)4 + C6H5OH → Ti(OC6H5)(N(CH3)2)3 + HN(CH3)2", "site": "C6H5OH stands for a phenolic hydroxyl. The surface is an oxidised carbon mask, or a resist.", "what": "Exchange. It breaks Ti–N and H–O, and makes Ti–O and H–N.", "about": "In area-selective deposition, unwanted growth often starts at a few sites or flaws of the surface that should stay bare. This is one first reaction at such a site, of a precursor, a fragment of one, an inhibitor, a co-reactant or a by-product. The second reactant is a small molecule that stands for one site of a surface, and its other groups only cap the bonds that would go on into the solid. It's free in the gas, so it lacks the solid's stiffness, crowding and neighbouring sites, and a cap that bends round and binds can set a value or a trend. Each molecule is taken as a monomer, though some dimerise, as many of Al's do. The entropies and rates are those of two free molecules, so they don't give a chance of sticking to a surface. The reaction was listed by rule, so the same pair may react faster in another way, and its molecules may never have been made. A complex may be held by a cap, and needn't be the lowest. Formulas show which atoms were joined at the start, and no multiple bonds.", "method": {"program": "PySCF 2.15.1, in Gaussian basis sets with density fitting. Elements beyond Kr have scalar-relativistic core potentials, and lighter ones no relativity.", "search": "The learned potential OrbMol-v2 searched each molecule's shapes, conformers and spins. It sought the path from random guesses with the bonds half made, and by drawing the free molecules together, and followed each saddle down on both sides. Isomers of one complex are taken to interconvert freely.", "structures": "The lowest few forms of each molecule and the lowest path's saddles were relaxed in ωB97X-D3(BJ), in def2-TZVP with def2-SVP on C and H. So were that path's intermediates, and the reactants' complex and the deepest one where the potential binds them by over 34 kJ/mol, in one whole spin. That functional also gave the harmonic vibrations (by finite differences), the dipoles, the Mayer bond orders and the Hirshfeld charges, whose free atoms are spherical, spin-restricted Hartree–Fock ones.", "energies": "Single points on those structures in def2-TZVPD, with no counterpoise correction. ωB97M-V is the main method, and each molecule has the spin that is lowest in it. Open shells are unrestricted, and so is a singlet saddle, pair's complex or molecule with a partly filled d shell, where ωB97X-D3(BJ) finds that lower. Those states were tested for stability only in that functional, from which the others start. The d⁰ molecules of Cr, Ru and Os were tested too, unless a doubt says otherwise, but are taken as open shells only where all four functionals prefer that by 8 kJ/mol or more, since exact exchange favours it. Other singlet molecules are restricted and untested. r²SCAN has no exact exchange, and usually puts barriers too low. Spin–orbit coupling is left out, but for the levels of free O, OH and halogen atoms, which are from separate first-order PBE0 runs in our DFT code.", "thermal_terms": "Ideal gases at 1 bar, of rigid rotors with unscaled harmonic vibrations, each in one conformer. The entropy of modes under about 100 cm⁻¹ is damped by Grimme's formula. All the methods share these terms.", "rates": "Transition-state theory from the free reactants over each saddle, with Eckart's tunnelling. That is in series with their meeting, as hard spheres 5 Å across, and with the products' parting, by detailed balance with such a meeting (or for a single product, with its falling apart at kT/h). They're forward rates, in the limit of high pressure, with any complex in a steady state. An error of 10 kJ/mol changes one eightfold at 300 °C. The shared entropies' error can be tenfold too, and isn't in the spread."}, "known_errors": ["Against measurements on small molecules, ωB97M-V missed three of our five marks. Its reaction enthalpies are off by 7 kJ/mol on average (8%) in 27 cases with no transition metal, which passed, and by 20 (24%) in 14 with one, which missed. Its 16 rates of abstraction are off threefold on average, which passed. Its 12 other rates are off twentyfold, and their changes between like cases by 106%, which missed. The worst are its only two of transition metals: Ti(NMe2)4 with NH3 is ten million times too slow, for no known reason, and Fe(CO)4 with H2, which changes spin, 20,000 times too fast. Its 20 activation energies are off by 7 kJ/mol (42%), which missed. In that order CCSD(T), which lacks that Ti case, is off by 6%, 16%, elevenfold, eightfold and 21%. Four more cases have no calculated rate. Nearly all the rates are of silanes and germanes, and none is of Mo, W, Ru, Rh or Ir, nor of an exchange between centres, a silylation, an addition to an oxo or a transfer of O.", "In 47 random cases with a rate, most of them small, a separate search from other random starts gave one over ten times higher in 1 (2%), by 300,000 times, and over ten times lower in 2.", "DFT refines only the potential's lowest saddle for a stage, unless that fails. ", "No site's model was checked against a measurement on a surface. So a small difference between two sites may be chance."], "molecules": {"Ti(N(CH3)2)4": {"spin": "singlet", "reacting_bonds": ["Ti–N 1.90 Å, order 0.96"], "dipole_D": 0.0, "symmetry_number": 2}, "C6H5OH": {"spin": "singlet", "reacting_bonds": ["H–O 0.96 Å, order 0.96"], "dipole_D": 1.35, "symmetry_number": 1}, "Ti(OC6H5)(N(CH3)2)3": {"spin": "singlet", "reacting_bonds": ["Ti–O 1.86 Å, order 0.77"], "dipole_D": 2.13, "symmetry_number": 1}, "HN(CH3)2": {"spin": "singlet", "reacting_bonds": ["H–N 1.01 Å, order 0.98"], "dipole_D": 1.07, "symmetry_number": 1}}, "reaction_enthalpy_at_298_K_kJ_mol": {"ωB97M-V": -74.6, "PW6B95-D3(BJ)": -76.4, "PBE0-D3(BJ)": -73.4, "r²SCAN-D4": -77.2, "range": "3.8 kJ/mol, 5% of their mean size", "signs": "agree"}, "of_which_zero_point_kJ_mol": 3.4, "reaction_entropy_at_298_K_J_mol_K": -1.7, "ωB97M-V_reaction_free_energy_at_1_bar_kJ_mol": {"100 °C": -73.6, "200 °C": -72.9, "300 °C": -71.9, "400 °C": -70.9}, "paths": [{"whole_spin": "singlet", "tries": 224, "path": "The lowest found. A lower one may exist.", "stages": [{"saddle_between": "the reactants' complex and the products' complex, by descents on the potential, whose saddle is like this one", "imaginary_mode_cm-1": "444i", "enthalpy_over_the_free_reactants_at_298_K_kJ_mol": {"ωB97M-V": -21.7, "PW6B95-D3(BJ)": -18.2, "PBE0-D3(BJ)": -25.8, "r²SCAN-D4": -29.8, "range": "11.6 kJ/mol, 49% of their mean size", "signs": "agree"}, "of_which_zero_point_kJ_mol": -0.8, "entropy_at_298_K_J_mol_K": -200.8, "parting": ["Ti–N 2.07 Å, order 0.65", "H–O 1.11 Å, order 0.63"], "forming": ["Ti–O 2.48 Å, order 0.29", "H–N 1.41 Å, order 0.30"], "charge_on_the_first_reactants_atoms_e": 0.07, "structure_Å": "Ti 0.00 0.00 0.00; C 2.99 -0.57 0.15; H 3.76 -1.37 0.23; H 2.94 -0.27 -0.91; H 3.36 0.30 0.72; N 1.69 -1.02 0.61; C 1.74 -1.46 2.01; H 0.75 -1.80 2.33; H 2.45 -2.30 2.14; H 2.07 -0.65 2.69; C -1.84 0.54 -2.28; H -2.20 -0.22 -3.00; H -1.85 1.52 -2.80; H -2.56 0.59 -1.45; N -0.52 0.21 -1.79; C 0.48 0.10 -2.83; H 0.21 -0.69 -3.56; H 1.45 -0.18 -2.40; H 0.61 1.05 -3.37; C 1.06 2.07 1.66; H 0.93 1.21 2.33; H 0.48 2.91 2.09; H 2.13 2.37 1.68; N 0.61 1.76 0.32; C 0.67 2.91 -0.56; H 0.04 3.74 -0.19; H 0.31 2.64 -1.57; H 1.70 3.30 -0.66; C -2.08 -1.31 1.64; H -1.53 -2.18 1.25; H -2.06 -1.35 2.75; H -3.14 -1.41 1.32; N -1.50 -0.07 1.15; C -2.23 1.08 1.63; H -3.30 1.04 1.31; H -1.80 2.01 1.23; H -2.23 1.14 2.73; O 0.01 -2.44 -0.40; H 0.98 -2.05 -0.05; C 0.01 -2.89 -1.68; C -1.21 -2.98 -2.37; H -2.13 -2.69 -1.85; C -1.22 -3.40 -3.70; H -2.18 -3.46 -4.23; C -0.04 -3.75 -4.35; H -0.05 -4.08 -5.40; C 1.17 -3.68 -3.65; H 2.11 -3.96 -4.15; C 1.20 -3.26 -2.32; H 2.14 -3.21 -1.77"}], "lowest_complexes_found": [{"what": "the products' complex", "enthalpy_over_the_free_reactants_at_298_K_kJ_mol": {"ωB97M-V": -119.3, "PW6B95-D3(BJ)": -117.0, "PBE0-D3(BJ)": -111.3, "r²SCAN-D4": -116.5, "range": "8.0 kJ/mol, 7% of their mean size", "signs": "agree"}, "entropy_at_298_K_J_mol_K": -201.0, "parting": ["Ti–N 2.41 Å, order 0.29", "H–O 2.70 Å, order 0.00"], "forming": ["Ti–O 1.89 Å, order 0.81", "H–N 1.01 Å, order 0.94"], "charge_on_the_first_reactants_atoms_e": 0.15}, {"what": "the reactants' complex", "enthalpy_over_the_free_reactants_at_298_K_kJ_mol": {"ωB97M-V": -39.3, "PW6B95-D3(BJ)": -36.9, "PBE0-D3(BJ)": -39.9, "r²SCAN-D4": -40.7, "range": "3.8 kJ/mol, 10% of their mean size", "signs": "agree"}, "entropy_at_298_K_J_mol_K": -181.3, "parting": ["Ti–N 1.96 Å, order 0.74", "H–O 0.99 Å, order 0.89"], "forming": ["Ti–O 3.99 Å, order 0.00", "H–N 1.84 Å, order 0.09"], "charge_on_the_first_reactants_atoms_e": 0.1}]}], "rates": {"°C": [100, 200, 300, 400], "log10_rate_constant_cm3_per_molecule_and_s": {"ωB97M-V": [-13.9, -14.4, -14.7, -14.9], "PW6B95-D3(BJ)": [-14.4, -14.8, -15.0, -15.2], "PBE0-D3(BJ)": [-13.3, -14.0, -14.3, -14.6], "r²SCAN-D4": [-12.8, -13.5, -14.0, -14.3], "range": [1.6, 1.3, 1.0, 0.9]}, "ωB97M-V_log10_chance_per_collision": [-4.3, -4.9, -5.2, -5.4], "ωB97M-V_limited_at_300_°C_by": "a saddle", "ωB97M-V_tunnelling_factor_at_the_highest_saddle": [1.0, 1.0, 1.0, 1.0]}, "doubts": ["Some of these results are doubtful; see the notes after them."], "notes_on_the_results": {"doubts": ["Its highest saddle lies below the free reactants in electronic energy, where transition-state theory overstates the rate. No barrier was sought on the way into the complex before it."]}, "run_times": ["search over shapes, conformers and spins, with the learned potential OrbMol-v2, 2 runs (37 to 40 atoms): 112 to 227 s each on 16 vCPUs (AMD EPYC, Intel Xeon).", "ωB97X-D3(BJ) relaxations and vibrations, and single points in four functionals, in PySCF (37 atoms): 5,897 s on 16 vCPUs (Intel Xeon).", "search over shapes, conformers and spins, with the learned potential OrbMol-v2, 2 runs (10 to 13 atoms): 25 to 37 s each on 4 vCPUs (AMD EPYC).", "ωB97X-D3(BJ) relaxations and vibrations, and single points in four functionals, in PySCF, 2 runs (10 to 13 atoms): 95 to 454 s each on 4 vCPUs (AMD EPYC, Intel Xeon).", "ωB97X-D3(BJ) relaxations and vibrations, and single points in four functionals, in PySCF (40 atoms): 6,823 s on 32 vCPUs (Intel Xeon).", "search for a reaction's path, with the learned potential OrbMol-v2 (50 atoms): 2,184 s on 16 vCPUs (Intel Xeon).", "ωB97X-D3(BJ) saddle search and vibrations, and single points in four functionals, in PySCF (50 atoms): 13,301 s on 32 vCPUs (AMD EPYC).", "ωB97X-D3(BJ) relaxation of a complex, its vibrations, and single points in four functionals, in PySCF, 2 runs (50 atoms): 10,509 to 13,395 s each on 32 vCPUs (AMD EPYC).", "search for a reaction's path, with the learned potential OrbMol-v2 (50 atoms): 3,786 s on 32 vCPUs (AMD EPYC)."]}